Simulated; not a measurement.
{"property": "nucleation of a metal on a surface: a small cluster, flat against heaped", "metal": "Pt", "atoms": 2, "substrate": "bare MgO(100)", "series": ["Pt clusters on bare MgO(100), by the number of atoms", "Clusters of 2 atoms on bare MgO(100), by the metal", "Clusters of 2 Pt atoms, by the substrate"], "slab": "The slab was cut from the bulk crystal, with 3 planes, of which the lowest is held. Its back is bare and relaxed. Its cell has 96 atoms.", "method": "Plane-wave PAW DFT, with a dipole correction, a 2×2 k-mesh shifted off Γ and 0.03 eV of Gaussian smearing, from which the energies are extrapolated to none. r²SCAN+rVV10 (cutoff 570 eV) chose the structures. PBEsol (510 eV) and rev-vdW-DF2 (510 eV) relaxed those again wherever they give a value, with no wider search. All are on r²SCAN+rVV10's lattice. HSE06+D3(BJ) (510 eV) gives single points on r²SCAN+rVV10's structures. In the DFT code each final energy had a search for lower electronic states with collinear spins, which doesn't try every magnetic order. There is no spin–orbit, zero-point or thermal term, and no vibrations were calculated. The free atom is in each method's lowest state, which needn't be the real atom's.", "search": "The learned potentials PET-MAD-S v1.6.0 and PET-OMat-S v1.0.0 (with D3) and a third one relaxed 350 random, grown and altered starts, and any that split or came within 4.3 Å of its periodic image was dropped. r²SCAN+rVV10 at 450 eV on a 1×1 k-mesh shifted off Γ began to relax 13 of their low structures, and went on with 6, of which 3 had the full settings. A potential also chose some of the relaxations' steps, but every structure here ends on DFT's own forces (at most 0.06 eV/Å, or 0.08 in the other relaxed methods).", "definitions": "A cluster is heaped if an atom sits on top of others, or stands over 1.2 Å above one and clearly further from the slab, so an upright one counts. Any other is called flat, and can be tilted, puckered or even three-dimensional. Either may be a saddle. One under which a bond of the slab has parted counts apart, as reacted. Reactions, alloying and defects weren't searched for. But for their difference, the energies are of the lower of flat and heaped, and a positive binding is a gain.", "known_errors": "This method missed our own marks against measurements. In r²SCAN+rVV10, dimers' binding on metals had a median error of 47% (0.09 eV; always guessing the measured median gives 34%), too strong in 6 of 14, with the right sign in 10 of 11 changes over 0.1 eV. Lone atoms' binding, nearly all on metals, had a median error of 26% (0.53 eV; always guessing the measured median gives 15%), too strong in 21 of 26, with the right sign in 48 of 62 changes over 0.1 eV. Whether the flat cluster of six is the lower gave the observed wetting in 50 of 59 pairs, and wrongly said 'wets' in 9 and 'does not wet' in 0, while guessing that metals alone are wetted gets 50. No nitride, silica or passivated face was among these. A search of twice the effort from another seed, on 25 random pairs of this sort, ended over 0.1 eV lower for 8 of 129 structures and as much higher for 1 (by at most 1.2 eV, or 11% of that one's binding against free atoms). It found 6 forms that the first hadn't, and missed 3. With a denser mesh (and a metal one layer thicker) or a wider sheet, the binding per atom of 12 clusters of four against free atoms moved by at most 0.09 eV (2%). Heaped less flat moved by at most 0.11 eV (10% of its mean size), but for one case whose new search missed the lowest heap, by 2.0 eV.", "doubts": ["Some of these results are doubtful; see the notes after them."], "energies_eV": {"heaped less flat, for the whole cluster (positive if flat is lower)": {"r²SCAN+rVV10": -0.01, "PBEsol": -0.1, "rev-vdW-DF2": -0.19, "HSE06+D3(BJ)": 0.28}, "binding per atom, against lone adatoms": {"r²SCAN+rVV10": 0.42, "PBEsol": 0.44, "rev-vdW-DF2": 0.41, "HSE06+D3(BJ)": 0.31}, "binding of the last atom, against a lone adatom": {"r²SCAN+rVV10": 0.85, "PBEsol": 0.87, "rev-vdW-DF2": 0.83, "HSE06+D3(BJ)": 0.62}, "energy per atom over the bulk metal": {"r²SCAN+rVV10": 2.97, "PBEsol": 3.09, "rev-vdW-DF2": 2.84}, "binding per atom, against free atoms": {"r²SCAN+rVV10": 3.14, "PBEsol": 3.32, "rev-vdW-DF2": 3.07, "HSE06+D3(BJ)": 2.9}}, "agreement_on_the_sign": {"heaped less flat, for the whole cluster (positive if flat is lower)": "the methods disagree", "binding per atom, against lone adatoms": "all 4 methods agree"}, "structures_in_r²SCAN+rVV10": {"surface_cell_ang": [[11.87, 0.0], [0.0, 11.87]], "flat": {"shape": "a line", "raised_atoms": 0, "distances_between_neighbours_ang": [2.47], "each_atom's_nearest_in_the_slab_ang": ["O 2.18", "O 2.05"], "heights_over_the_clean_slab's_highest_atom_but_H_ang": [2.13, 1.96], "largest_move_of_a_slab_atom_but_H_ang": 0.13, "bader_charge_e": -0.57, "atoms'_Hirshfeld_moments_muB": [1.1, 0.7], "moment_of_the_cell_muB": 2.0, "highest_filled_and_lowest_empty_level_on_the_mesh_from_the_vacuum_eV": [-4.92, -3.59], "binding_within_the_cluster_lifted_off_and_frozen_eV": 3.42, "binding_of_that_frozen_cluster_to_the_slab_eV": 2.85, "distance_to_its_periodic_image_ang": 9.4, "atoms_from_its_middle_ang": ["Pt 0.00 1.23 0.08", "Pt 0.00 -1.23 -0.08"], "nearest_slab_atoms_ang": ["O 0.00 -1.96 -2.01", "O 0.00 1.17 -2.10", "Mg 1.59 -0.32 -2.02", "Mg -1.59 -0.32 -2.02", "Mg -1.52 2.64 -2.06", "Mg 1.52 2.64 -2.06", "Mg -1.53 -3.37 -2.07", "Mg 1.53 -3.37 -2.07"]}, "heaped": {"shape": "a line", "raised_atoms": 1, "distances_between_neighbours_ang": [2.31], "each_atom's_nearest_in_the_slab_ang": ["O 4.30", "O 2.00"], "heights_over_the_clean_slab's_highest_atom_but_H_ang": [4.32, 2.01], "largest_move_of_a_slab_atom_but_H_ang": 0.09, "bader_charge_e": -0.36, "atoms'_Hirshfeld_moments_muB": [1.1, 0.7], "moment_of_the_cell_muB": 2.0, "highest_filled_and_lowest_empty_level_on_the_mesh_from_the_vacuum_eV": [-5.27, -4.22], "binding_within_the_cluster_lifted_off_and_frozen_eV": 3.7, "binding_of_that_frozen_cluster_to_the_slab_eV": 2.58, "distance_to_its_periodic_image_ang": 11.9, "atoms_from_its_middle_ang": ["Pt 0.01 -0.01 1.15", "Pt -0.01 0.01 -1.15"], "nearest_slab_atoms_ang": ["O -0.03 0.03 -3.15", "Mg 1.52 -1.52 -3.17", "Mg 1.52 1.57 -3.17", "Mg -1.57 -1.52 -3.17", "Mg -1.57 1.57 -3.17"]}}, "states_in_HSE06+D3(BJ)": {"flat": {"moment_of_the_cell_muB": 2.0, "highest_filled_and_lowest_empty_level_on_the_mesh_from_the_vacuum_eV": [-5.0, -3.01]}, "heaped": {"moment_of_the_cell_muB": 2.0, "highest_filled_and_lowest_empty_level_on_the_mesh_from_the_vacuum_eV": [-5.53, -3.68]}, "clean slab": {"band_edges_from_the_vacuum_on_a_2x2_mesh_through_Gamma_eV": [-6.11, -1.22]}, "D3's_part_of_heaped_less_flat_which_can_jump_with_coordination_eV": 0.34}, "lone_adatom": {"binding_against_the_free_atom_eV": {"r²SCAN+rVV10": 2.71, "PBEsol": 2.89, "rev-vdW-DF2": 2.65, "HSE06+D3(BJ)": 2.59}, "in_r²SCAN+rVV10": {"each_atom's_nearest_in_the_slab_ang": ["O 1.95"], "heights_over_the_clean_slab's_highest_atom_but_H_ang": [1.91], "largest_move_of_a_slab_atom_but_H_ang": 0.09, "bader_charge_e": -0.4, "atoms'_Hirshfeld_moments_muB": [0.0], "moment_of_the_cell_muB": 0.0, "highest_filled_and_lowest_empty_level_on_the_mesh_from_the_vacuum_eV": [-5.0, -2.87]}}, "free_atom's_unpaired_electrons": {"r²SCAN+rVV10": 2.0, "PBEsol": 2.0, "rev-vdW-DF2": 2.0, "HSE06+D3(BJ)": 2.0}, "bulk_metal_cohesive_energy_eV": {"r²SCAN+rVV10": 6.11, "PBEsol": 6.41, "rev-vdW-DF2": 5.9}, "clean_slab_in_r²SCAN+rVV10": {"band_edges_from_the_vacuum_on_a_2x2_mesh_through_Gamma_eV": [-5.46, -1.36]}, "notes_on_the_results": {"doubts": ["The program questioned the state or energy of the free atom in PBEsol (fractionally_occupied_shell) and the free atom in rev-vdW-DF2 (fractionally_occupied_shell)."]}, "run_times": ["relaxations with a learned potential, and not DFT, 4 runs (97 to 98 atoms): 1 to 9 s each on one shared H100.", "search for a cluster's structures on the learned potential PET-MAD-S v1.6.0, 2 runs (97 to 98 atoms): 180 to 369 s each on 8 vCPUs (AMD EPYC).", "search for a cluster's structures on the learned potential PET-OMat-S v1.0.0, 2 runs (97 to 98 atoms): 117 to 428 s each on 8 vCPUs (AMD EPYC).", "r²SCAN+rVV10 points of a first look at a cluster, in the DFT code, 5 runs (97 to 98 atoms): 134 to 385 s each on 8 vCPUs (AMD EPYC, AMD EPYC 9755, Intel Xeon).", "r²SCAN+rVV10 points of a first look at a cluster (first steps chosen on PET-MAD-S v1.6.0, corrected to them), in the DFT code, 4 runs (97 to 98 atoms): 144 to 425 s each on 8 vCPUs (AMD EPYC, Intel Xeon).", "r²SCAN+rVV10 points of a first look at a cluster (first steps chosen on PET-OMat-S v1.0.0, corrected to them), in the DFT code, 6 runs (98 atoms): 131 to 476 s each on 8 vCPUs (AMD EPYC, Intel Xeon).", "r²SCAN+rVV10 points that relax a cluster, in the DFT code (98 atoms): 150 s on 8 vCPUs (Intel Xeon).", "r²SCAN+rVV10 points that relax a cluster (first steps chosen on PET-OMat-S v1.0.0, corrected to them), in the DFT code, 3 runs (98 atoms): 158 to 1,393 s each on 8 vCPUs (AMD EPYC).", "r²SCAN+rVV10 points that relax a cluster (first steps chosen on PET-MAD-S v1.6.0, corrected to them), in the DFT code, 3 runs (97 to 98 atoms): 37 to 231 s each on 8 vCPUs (AMD EPYC).", "r²SCAN+rVV10 points that relax a cluster, with the search for lower states, in the DFT code (98 atoms): 413 s on 16 vCPUs (AMD EPYC).", "r²SCAN+rVV10 points that relax a cluster, with the search for lower states (first steps chosen on PET-MAD-S v1.6.0, corrected to them), in the DFT code, 3 runs (97 to 98 atoms): 424 to 1,275 s each on 16 vCPUs (AMD EPYC, Intel Xeon).", "PBEsol points that relax a cluster, with the search for lower states, in the DFT code (98 atoms): 145 s on 16 vCPUs (AMD EPYC 9R45).", "rev-vdW-DF2 points that relax a cluster, with the search for lower states, in the DFT code (98 atoms): 257 s on 16 vCPUs (Intel Xeon).", "HSE06+D3(BJ) single point of a cluster on its slab, with the search for lower states, in the DFT code, 3 runs (97 to 98 atoms): 1,741 to 6,286 s each on 32 vCPUs (AMD EPYC, AMD EPYC 9755, Intel Xeon).", "r²SCAN+rVV10 single points of a cluster lifted off its slab, with the search for lower states, in the DFT code, 2 runs (2 atoms): 131 to 165 s each on 8 vCPUs (AMD EPYC 9755).", "PBEsol points that relax a cluster, with the search for lower states (first steps chosen on PET-MAD-S v1.6.0, corrected to them), in the DFT code, 2 runs (97 to 98 atoms): 212 to 392 s each on 16 vCPUs (AMD EPYC, Intel Xeon).", "rev-vdW-DF2 points that relax a cluster, with the search for lower states (first steps chosen on PET-MAD-S v1.6.0, corrected to them), in the DFT code, 2 runs (97 to 98 atoms): 136 to 295 s each on 16 vCPUs (AMD EPYC, Intel Xeon).", "r²SCAN+rVV10 relaxation of a clean slab (96 atoms): 110 s on 16 vCPUs (AMD EPYC).", "test of whether clusters break a slab's bonds, on the learned potential PET-MAD-S v1.6.0 (100 atoms): 184 s on 4 vCPUs (AMD EPYC).", "test of whether clusters break a slab's bonds, on the learned potential PET-OMat-S v1.0.0 (100 atoms): 92 s on 4 vCPUs (AMD EPYC).", "drawing of a cluster's random starts, 14 runs (97 to 102 atoms): 2 to 4 s each on 4 vCPUs (AMD EPYC, Intel Xeon).", "PBEsol relaxation of a clean slab, 2 runs (96 atoms): 14 to 66 s each on 16 vCPUs (AMD EPYC).", "rev-vdW-DF2 relaxation of a clean slab, 2 runs (96 atoms): 28 to 109 s each on 16 vCPUs (AMD EPYC).", "r²SCAN+rVV10 single point of a clean slab, with the search for lower states, in the DFT code (96 atoms): 92 s on 16 vCPUs (AMD EPYC).", "r²SCAN+rVV10 states of a free atom in the DFT code (1 atoms): 323 s on 8 vCPUs (AMD EPYC).", "r²SCAN+rVV10 relaxation of a bulk metal in the DFT code (1 atoms): 10 s on 8 vCPUs (AMD EPYC).", "r²SCAN+rVV10 single point of a clean slab, for its band edges, in the DFT code (96 atoms): 9 s on one H200.", "PBEsol single point of a clean slab, with the search for lower states, in the DFT code (96 atoms): 52 s on 16 vCPUs (AMD EPYC).", "PBEsol states of a free atom in the DFT code (1 atoms): 22 s on 8 vCPUs (AMD EPYC).", "PBEsol relaxation of a bulk metal in the DFT code (1 atoms): 7 s on 8 vCPUs (AMD EPYC).", "rev-vdW-DF2 single point of a clean slab, with the search for lower states, in the DFT code (96 atoms): 68 s on 16 vCPUs (AMD EPYC).", "rev-vdW-DF2 states of a free atom in the DFT code (1 atoms): 52 s on 8 vCPUs (AMD EPYC).", "rev-vdW-DF2 relaxation of a bulk metal in the DFT code (1 atoms): 14 s on 8 vCPUs (AMD EPYC).", "HSE06+D3(BJ) single point of a clean slab, with the search for lower states, in the DFT code (96 atoms): 44 s on one H200.", "HSE06+D3(BJ) states of a free atom in the DFT code (1 atoms): 70 s on 8 vCPUs (AMD EPYC).", "HSE06+D3(BJ) single point of a clean slab, for its band edges, in the DFT code (96 atoms): 10 s on one H100."]}